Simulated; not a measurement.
{"material": "Pnma GeS(100) on P6₃/mmc Al₅C₃N(0001)", "family": "junctions of semiconductors and insulators", "design": {"substrate": "Al5C3N", "film": "GeS", "fit": 1}, "method": "One abrupt interface between two stoichiometric slabs in vacuum, at 0 K, with the film strained to the substrate. Indices are on the axes of each space group's standard setting. Each crystal was relaxed beforehand in r²SCAN+rVV10 in VASP. The learned potential PET-MAD ranked its faces and endings, and with D3 chose the arrangement, and but for magnetic metals and some other magnets set the film's thinning and inner displacements and each slab's far face, which DFT holds as they are. r²SCAN+rVV10 in our DFT code (PAW, 480 eV, dipole correction) relaxed up to 6 Å on each side of the interface, and the same atoms of each slab alone, for up to three pairs of endings. The values are those of the pair with the highest work of separation less the cost of its two cuts, which is the potential's less what the bare slabs gain in DFT. Band edges are those of the unstrained bulk crystals in HSE06, plus any spin–orbit shift from r²SCAN in VASP, lined up by the atoms' potentials in each slab's middle, and followed to the interface along any field there.", "check_against_measurements": {"summary": "The valence offsets were compared with published measurements on 103 pairs, whatever face was measured, and the conduction offsets on 40, many of them derived from measured gaps. They were 0.91 and 0.93 eV off (root mean square). Half of the valence offsets were within 0.38 eV, but 19 missed by over 1 eV, and the worst by 3.9 eV. Sorted afterwards, those with a face that is said to be made neutral by a partly filled plane, or with a warning of a field, did no better than predicting no change, and those with a gap of over 6 eV were about 1.2 eV off. The work and the dipole are unchecked. About a fifth of the library was added after this comparison: most of its magnets, ordered alloys and semimetals, every crystal of over 24 atoms, and those with Pr, Nd or a noble gas.", "properties": {"valence offset": {"bar": "missed, with a mean error in a change of 0.92 eV, against a bar of 0.35 and 1.76 for predicting no change", "least_change_taken_as_resolved": "0.95 eV"}, "conduction offset": {"bar": "missed, with a mean error in a change of 0.70 eV, against a bar of 0.35 and 1.42 for predicting no change", "least_change_taken_as_resolved": "0.95 eV"}}}, "warnings": ["Nothing tests how far the two crystals would react in time, or whether this interface could be grown. Other faces, endings or oxygen contents can give very different values."], "substrate": {"formula": "Al5C3N", "space_group": "P6_3/mmc", "lattice_lengths_A": [3.322, 3.322, 20.757], "face": "(0001)", "cells_in_the_ending": 1, "outer_planes_before_relaxing": "AlC, Al at 2.2 Å", "on_the_relaxed_bare_face": "each element's outermost atom lies at a depth of 0.0 Å for Al, 0.2 Å for C and 8.4 Å for N", "hse06_gap_eV": 2.3, "r2scan_rvv10_gap_without_spin_orbit_coupling_eV": 1.8, "spin_orbit_coupling_included": false, "bare_ionisation_energy_eV": 4.83, "bare_electron_affinity_eV": 2.53}, "film": {"formula": "GeS", "space_group": "Pnma", "lattice_lengths_A": [10.519, 3.602, 4.409], "face": "(100)", "cells_in_the_ending": 1, "outer_planes_before_relaxing": "GeS, GeS at 2.5 Å", "on_the_relaxed_bare_face": "each element's outermost atom lies at a depth of 0.0 Å for Ge and 0.3 Å for S", "note": "The lattice lengths are the unstrained crystal's, and the bare levels the strained film's.", "hse06_gap_eV": 1.69, "r2scan_rvv10_gap_without_spin_orbit_coupling_eV": 1.3, "spin_orbit_coupling_included": true, "bare_ionisation_energy_eV": 5.1, "bare_electron_affinity_eV": 3.41}, "fit": "5 cells of GeS(100) on 8 of Al₅C₃N(0001), with [011] along [1-100], in 76.5 Å² and 244 atoms; the film is strained by +1.1% and −4.7% in the plane and +0.8% along its normal", "values": {"valence_offset_eV": -0.16, "conduction_offset_eV": -0.77, "work_of_separation_J_per_m2": 0.5, "shortest_distance_across_A": 2.8, "interface_dipole_eV": 0.12, "alignment": "staggered (type II), with the lower conduction edge in GeS and the higher valence edge in Al₅C₃N"}, "standard_errors": {}, "definitions": {"valence_offset_eV": "The film's valence edge less the substrate's.", "conduction_offset_eV": "The film's conduction edge less the substrate's.", "work_of_separation_J_per_m2": "The energy to part the interface into two relaxed slabs, with the film still strained.", "shortest_distance_across_A": "The shortest distance between an atom of the substrate and one of the film.", "interface_dipole_eV": "How far joining raises the film's levels against the substrate's, from where a common vacuum level puts them."}, "search": ["the learned potential PET-MAD, with D3's dispersion, relaxed 32 placings of 2 pairs of endings, and has a work of separation of 0.48 J/m² for this one", "Al₅C₃N ends, before relaxing and in one cell of its face, in AlC, Al at 2.2 Å", "GeS ends, before relaxing and in one cell of its face, in GeS, GeS at 2.5 Å"], "other_endings": ["in the same DFT with Al₅C₃N ending in AlN, AlC at 2.1 Å, which ranks 0.09 J/m² behind: valence offset +0.31 eV, conduction offset −0.30 eV, dipole +0.14 eV and work of separation 0.41 J/m², with a bare ionisation energy of 5.27 eV for Al₅C₃N and Ge–N nearest across (its joined cell's furthest atom, of S, moved 0.18 Å)"], "bonding": "shortest distance across 2.80 Å (Ge–Al, the film's atom first); contacts within 1.17 times their covalent radii and 0.7 Å of both atoms' shortest: Ge–Al 1.3 per nm² at 2.80 Å", "structure": {"cell_A": [[0.0, 5.754, 0.0], [-13.289, 0.0, 0.0], [0.0, 0.0, 60.48]], "symbols": "Al N Al C Al C Al C Al Al N Al C Al C Al C Al Al N Al C Al C Al C Al Al N Al C Al C Al C Al Al N Al C Al C Al C Al Al N Al C Al C Al C Al Al N Al C Al C Al C Al Al N Al C Al C Al C Al Al N Al C Al C Al C Al Al N Al C Al C Al C Al Al N Al C Al C Al C Al Al N Al C Al C Al C Al Al N Al C Al C Al C Al Al N Al C Al C Al C Al Al N Al C Al C Al C Al Al N Al C Al C Al C Al Ge S S Ge Ge S S Ge Ge S S Ge Ge S S Ge Ge S S Ge Ge S S Ge Ge S S Ge Ge S S Ge Ge S S Ge Ge S S Ge Ge S S Ge Ge S S Ge Ge S S Ge Ge S S Ge Ge S S Ge Ge S S Ge Ge S S Ge Ge S S Ge Ge S S Ge Ge S S Ge Ge S S Ge Ge S S Ge Ge S S Ge Ge S S Ge Ge S S Ge", "substrate_atoms": 144, "positions_from_the_learned_potential_A": [[-8.3, 0.96, 7.52], [-9.96, 5.75, 7.38], [-9.97, 5.75, 9.41], [-8.3, 0.96, 9.73], [-8.31, 0.96, 11.64], [-9.97, -0.0, 12.63], [-9.97, 1.92, 13.62], [-9.97, 1.92, 15.54], [-9.97, -0.0, 15.83], [-9.97, 1.92, 17.82], [-9.97, -0.0, 17.82], [-9.97, -0.0, 19.81], [-9.97, 1.92, 20.1], [-9.97, 1.91, 22.01], [-9.97, 0.01, 23.0], [-8.31, 0.96, 24.0], [-8.31, 0.96, 25.94], [-9.98, 0.0, 26.17], [-9.97, 3.83, 7.52], [-11.63, 2.87, 7.38], [-11.63, 2.87, 9.41], [-9.96, 3.83, 9.73], [-9.97, 3.84, 11.64], [-11.63, 2.88, 12.63], [-11.63, 4.8, 13.62], [-11.63, 4.8, 15.54], [-11.63, 2.88, 15.83], [-11.63, 4.8, 17.82], [-11.63, 2.88, 17.82], [-11.63, 2.88, 19.81], [-11.63, 4.8, 20.1], [-11.64, 4.8, 22.02], [-11.64, 2.88, 23.0], [-9.98, 3.84, 23.98], [-9.96, 3.85, 25.9], [-11.59, 2.9, 26.27], [-4.98, 0.96, 7.52], [-6.64, 5.75, 7.38], [-6.64, 5.75, 9.41], [-4.98, 0.96, 9.73], [-4.98, 0.96, 11.64], [-6.64, 0.0, 12.63], [-6.64, 1.92, 13.62], [-6.64, 1.92, 15.54], [-6.64, 0.0, 15.83], [-6.64, 1.92, 17.82], [-6.64, 0.0, 17.82], [-6.64, 0.0, 19.81], [-6.64, 1.92, 20.1], [-6.64, 1.91, 22.01], [-6.65, 5.75, 23.0], [-4.97, 0.95, 23.99], [-4.98, 0.95, 25.93], [-6.64, 0.0, 26.15], [-6.64, 3.83, 7.52], [-8.3, 2.87, 7.38], [-8.3, 2.87, 9.41], [-6.64, 3.83, 9.73], [-6.64, 3.84, 11.64], [-8.31, 2.88, 12.63], [-8.31, 4.8, 13.62], [-8.31, 4.8, 15.54], [-8.31, 2.88, 15.83], [-8.31, 4.8, 17.82], [-8.31, 2.88, 17.82], [-8.31, 2.88, 19.81], [-8.31, 4.8, 20.1], [-8.3, 4.8, 22.01], [-8.31, 2.88, 22.99], [-6.65, 3.83, 23.99], [-6.64, 3.83, 25.94], [-8.31, 2.89, 26.19], [-1.66, 0.96, 7.52], [-3.32, 5.75, 7.38], [-3.32, 5.75, 9.41], [-1.66, 0.96, 9.73], [-1.66, 0.96, 11.64], [-3.32, -0.0, 12.63], [-3.32, 1.92, 13.62], [-3.32, 1.92, 15.54], [-3.32, -0.0, 15.83], [-3.32, 1.92, 17.82], [-3.32, -0.0, 17.82], [-3.32, -0.0, 19.81], [-3.32, 1.92, 20.1], [-3.31, 1.91, 22.02], [-3.32, 5.75, 23.0], [-1.66, 0.95, 24.02], [-1.67, 0.94, 25.96], [-3.33, 5.72, 26.21], [-3.32, 3.83, 7.52], [-4.98, 2.87, 7.38], [-4.98, 2.87, 9.41], [-3.32, 3.83, 9.73], [-3.32, 3.84, 11.64], [-4.98, 2.88, 12.63], [-4.98, 4.8, 13.62], [-4.98, 4.8, 15.54], [-4.98, 2.88, 15.83], [-4.98, 4.8, 17.82], [-4.98, 2.88, 17.82], [-4.98, 2.88, 19.81], [-4.98, 4.8, 20.1], [-4.98, 4.79, 22.01], [-4.98, 2.87, 23.0], [-3.31, 3.83, 23.99], [-3.32, 3.81, 25.92], [-4.98, 2.87, 26.15], [-11.63, 0.96, 7.52], [-13.29, 5.75, 7.38], [-13.29, 5.75, 9.41], [-11.63, 0.96, 9.73], [-11.63, 0.96, 11.64], [0.0, 0.0, 12.63], [-0.0, 1.92, 13.62], [-0.0, 1.92, 15.54], [0.0, 0.0, 15.83], [-0.0, 1.92, 17.82], [0.0, 0.0, 17.82], [0.0, 0.0, 19.81], [-0.0, 1.92, 20.1], [-0.0, 1.93, 22.02], [-13.29, 5.75, 23.02], [-11.65, 0.98, 24.02], [-11.64, 0.98, 25.97], [-0.01, 0.01, 26.28], [-13.29, 3.83, 7.52], [-1.66, 2.87, 7.38], [-1.66, 2.87, 9.41], [-13.29, 3.83, 9.73], [-13.29, 3.84, 11.64], [-1.66, 2.88, 12.63], [-1.66, 4.8, 13.62], [-1.66, 4.8, 15.54], [-1.66, 2.88, 15.83], [-1.66, 4.8, 17.82], [-1.66, 2.88, 17.82], [-1.66, 2.88, 19.81], [-1.66, 4.8, 20.1], [-1.65, 4.79, 22.02], [-1.65, 2.88, 23.01], [-13.28, 3.84, 24.05], [-13.28, 3.84, 26.01], [-1.67, 2.85, 26.22], [-2.87, 2.59, 53.1], [-0.5, 2.68, 52.77], [-3.16, 2.12, 50.74], [-2.85, 5.48, 50.42], [-2.15, 3.6, 47.7], [-1.84, 1.21, 47.4], [-4.5, 0.64, 45.32], [-2.15, 0.72, 45.02], [-2.84, 2.76, 42.4], [-0.49, 2.85, 42.1], [-3.15, 2.28, 40.02], [-2.84, 5.64, 39.72], [-2.15, 3.6, 37.1], [-1.84, 1.21, 36.8], [-4.5, 0.64, 34.72], [-2.15, 0.72, 34.42], [-2.85, 2.65, 31.71], [-0.51, 2.7, 31.35], [-3.2, 2.18, 29.34], [-2.86, 5.6, 28.98], [-5.52, 4.9, 53.1], [-3.16, 4.98, 52.77], [-5.81, 4.42, 50.74], [-5.51, 2.03, 50.42], [-4.8, 0.14, 47.7], [-4.5, 3.51, 47.4], [-7.16, 2.94, 45.32], [-4.8, 3.02, 45.02], [-5.5, 5.06, 42.4], [-3.14, 5.15, 42.1], [-5.8, 4.58, 40.02], [-5.5, 2.19, 39.72], [-4.8, 0.14, 37.1], [-4.5, 3.51, 36.8], [-7.16, 2.94, 34.72], [-4.8, 3.02, 34.42], [-5.5, 4.97, 31.7], [-3.14, 5.06, 31.33], [-5.81, 4.53, 29.35], [-5.58, 2.08, 29.1], [-10.84, 3.75, 53.1], [-8.48, 3.83, 52.77], [-11.13, 3.27, 50.74], [-10.82, 0.88, 50.42], [-10.12, 4.75, 47.7], [-9.82, 2.36, 47.4], [-12.47, 1.79, 45.32], [-10.12, 1.87, 45.02], [-10.81, 3.91, 42.4], [-8.46, 4.0, 42.1], [-11.12, 3.43, 40.02], [-10.82, 1.04, 39.72], [-10.12, 4.75, 37.1], [-9.82, 2.36, 36.8], [-12.47, 1.79, 34.72], [-10.12, 1.87, 34.42], [-10.88, 3.67, 31.64], [-8.52, 3.82, 31.42], [-11.25, 3.04, 29.06], [-10.83, 0.68, 29.01], [-8.18, 1.44, 53.1], [-5.82, 1.53, 52.77], [-8.47, 0.96, 50.74], [-8.17, 4.33, 50.42], [-7.46, 2.44, 47.7], [-7.16, 0.06, 47.4], [-9.82, 5.24, 45.32], [-7.46, 5.32, 45.02], [-8.16, 1.61, 42.4], [-5.8, 1.7, 42.1], [-8.46, 1.13, 40.02], [-8.16, 4.49, 39.72], [-7.46, 2.44, 37.1], [-7.16, 0.06, 36.8], [-9.82, 5.24, 34.72], [-7.46, 5.32, 34.42], [-8.2, 1.43, 31.77], [-5.84, 1.62, 31.46], [-8.46, 0.97, 29.42], [-8.16, 4.35, 29.07], [-0.21, 0.29, 53.1], [-11.13, 0.38, 52.77], [-0.5, 5.57, 50.74], [-0.19, 3.18, 50.42], [-12.78, 1.29, 47.7], [-12.47, 4.66, 47.4], [-1.84, 4.09, 45.32], [-12.78, 4.17, 45.02], [-0.18, 0.46, 42.4], [-11.12, 0.55, 42.1], [-0.49, 5.73, 40.02], [-0.19, 3.34, 39.72], [-12.78, 1.29, 37.1], [-12.47, 4.66, 36.8], [-1.84, 4.09, 34.72], [-12.78, 4.17, 34.42], [-0.22, 0.3, 31.62], [-11.15, 0.31, 31.4], [-0.46, 5.58, 29.15], [-0.33, 3.13, 28.89]], "relaxed_positions_A": [[-8.3, 0.96, 7.52], [-9.96, 5.75, 7.38], [-9.97, 5.75, 9.41], [-8.3, 0.96, 9.73], [-8.31, 0.96, 11.64], [-9.97, 0.0, 12.63], [-9.97, 1.92, 13.62], [-9.97, 1.92, 15.54], [-9.97, 0.0, 15.83], [-9.97, 1.92, 17.82], [-9.97, 0.0, 17.82], [-9.97, 0.0, 19.81], [-9.97, 1.92, 20.1], [-9.97, 1.91, 22.02], [-9.97, 0.01, 23.01], [-8.31, 0.96, 24.01], [-8.31, 0.97, 25.95], [-9.97, 0.0, 26.17], [-9.97, 3.83, 7.52], [-11.63, 2.87, 7.38], [-11.63, 2.87, 9.41], [-9.96, 3.83, 9.73], [-9.97, 3.84, 11.64], [-11.63, 2.88, 12.63], [-11.63, 4.8, 13.62], [-11.63, 4.8, 15.54], [-11.63, 2.88, 15.83], [-11.63, 4.8, 17.82], [-11.63, 2.88, 17.82], [-11.63, 2.88, 19.81], [-11.63, 4.8, 20.1], [-11.64, 4.8, 22.02], [-11.63, 2.88, 23.01], [-9.97, 3.84, 23.99], [-9.96, 3.85, 25.91], [-11.59, 2.9, 26.24], [-4.98, 0.96, 7.52], [-6.64, 5.75, 7.38], [-6.64, 5.75, 9.41], [-4.98, 0.96, 9.73], [-4.98, 0.96, 11.64], [-6.64, 0.0, 12.63], [-6.64, 1.92, 13.62], [-6.64, 1.92, 15.54], [-6.64, 0.0, 15.83], [-6.64, 1.92, 17.82], [-6.64, 0.0, 17.82], [-6.64, 0.0, 19.81], [-6.64, 1.92, 20.1], [-6.64, 1.92, 22.02], [-6.64, 5.75, 23.01], [-4.97, 0.95, 24.0], [-4.98, 0.95, 25.93], [-6.64, 0.0, 26.17], [-6.64, 3.83, 7.52], [-8.3, 2.87, 7.38], [-8.3, 2.87, 9.41], [-6.64, 3.83, 9.73], [-6.64, 3.84, 11.64], [-8.31, 2.88, 12.63], [-8.31, 4.8, 13.62], [-8.31, 4.8, 15.54], [-8.31, 2.88, 15.83], [-8.31, 4.8, 17.82], [-8.31, 2.88, 17.82], [-8.31, 2.88, 19.81], [-8.31, 4.8, 20.1], [-8.3, 4.8, 22.02], [-8.31, 2.88, 23.0], [-6.65, 3.83, 24.0], [-6.64, 3.84, 25.94], [-8.31, 2.89, 26.2], [-1.66, 0.96, 7.52], [-3.32, 5.75, 7.38], [-3.32, 5.75, 9.41], [-1.66, 0.96, 9.73], [-1.66, 0.96, 11.64], [-3.32, 0.0, 12.63], [-3.32, 1.92, 13.62], [-3.32, 1.92, 15.54], [-3.32, 0.0, 15.83], [-3.32, 1.92, 17.82], [-3.32, 0.0, 17.82], [-3.32, 0.0, 19.81], [-3.32, 1.92, 20.1], [-3.32, 1.91, 22.02], [-3.32, 5.75, 23.0], [-1.66, 0.95, 24.03], [-1.67, 0.95, 25.96], [-3.33, 5.73, 26.22], [-3.32, 3.83, 7.52], [-4.98, 2.87, 7.38], [-4.98, 2.87, 9.41], [-3.32, 3.83, 9.73], [-3.32, 3.84, 11.64], [-4.98, 2.88, 12.63], [-4.98, 4.8, 13.62], [-4.98, 4.8, 15.54], [-4.98, 2.88, 15.83], [-4.98, 4.8, 17.82], [-4.98, 2.88, 17.82], [-4.98, 2.88, 19.81], [-4.98, 4.8, 20.1], [-4.98, 4.79, 22.02], [-4.98, 2.87, 23.01], [-3.31, 3.83, 24.0], [-3.32, 3.82, 25.92], [-4.98, 2.87, 26.15], [-11.63, 0.96, 7.52], [-13.29, 5.75, 7.38], [-13.29, 5.75, 9.41], [-11.63, 0.96, 9.73], [-11.63, 0.96, 11.64], [0.0, 0.0, 12.63], [0.0, 1.92, 13.62], [0.0, 1.92, 15.54], [0.0, 0.0, 15.83], [0.0, 1.92, 17.82], [0.0, 0.0, 17.82], [0.0, 0.0, 19.81], [0.0, 1.92, 20.1], [-0.0, 1.93, 22.02], [-13.29, 5.76, 23.02], [-11.64, 0.97, 24.03], [-11.64, 0.98, 25.97], [-0.01, 0.02, 26.28], [-13.29, 3.83, 7.52], [-1.66, 2.87, 7.38], [-1.66, 2.87, 9.41], [-13.29, 3.83, 9.73], [-13.29, 3.84, 11.64], [-1.66, 2.88, 12.63], [-1.66, 4.8, 13.62], [-1.66, 4.8, 15.54], [-1.66, 2.88, 15.83], [-1.66, 4.8, 17.82], [-1.66, 2.88, 17.82], [-1.66, 2.88, 19.81], [-1.66, 4.8, 20.1], [-1.65, 4.8, 22.02], [-1.65, 2.88, 23.02], [-13.28, 3.84, 24.04], [-13.28, 3.84, 26.0], [-1.67, 2.86, 26.22], [-2.96, 2.49, 53.06], [-0.59, 2.58, 52.73], [-3.24, 2.01, 50.69], [-2.94, 5.38, 50.38], [-2.24, 3.49, 47.66], [-1.93, 1.11, 47.36], [-4.59, 0.54, 45.27], [-2.23, 0.62, 44.97], [-2.93, 2.66, 42.36], [-0.58, 2.75, 42.06], [-3.24, 2.18, 39.97], [-2.93, 5.54, 39.67], [-2.24, 3.49, 37.06], [-1.93, 1.11, 36.76], [-4.59, 0.54, 34.67], [-2.23, 0.62, 34.37], [-2.85, 2.68, 31.73], [-0.5, 2.69, 31.38], [-3.21, 2.22, 29.37], [-2.86, 5.65, 28.99], [-5.61, 4.8, 53.06], [-3.25, 4.88, 52.73], [-5.9, 4.32, 50.69], [-5.6, 1.93, 50.38], [-4.89, 0.04, 47.66], [-4.59, 3.41, 47.36], [-7.25, 2.84, 45.27], [-4.89, 2.92, 44.97], [-5.59, 4.96, 42.36], [-3.23, 5.05, 42.06], [-5.89, 4.48, 39.97], [-5.59, 2.09, 39.67], [-4.89, 0.04, 37.06], [-4.59, 3.41, 36.76], [-7.25, 2.84, 34.67], [-4.89, 2.92, 34.37], [-5.49, 4.98, 31.72], [-3.14, 5.07, 31.34], [-5.81, 4.51, 29.37], [-5.58, 2.1, 29.13], [-10.93, 3.64, 53.06], [-8.56, 3.73, 52.73], [-11.22, 3.17, 50.69], [-10.91, 0.77, 50.38], [-10.21, 4.65, 47.66], [-9.9, 2.26, 47.36], [-12.56, 1.69, 45.27], [-10.21, 1.77, 44.97], [-10.9, 3.81, 42.36], [-8.55, 3.9, 42.06], [-11.21, 3.33, 39.97], [-10.91, 0.94, 39.67], [-10.21, 4.65, 37.06], [-9.9, 2.26, 36.76], [-12.56, 1.69, 34.67], [-10.21, 1.77, 34.37], [-10.89, 3.63, 31.62], [-8.53, 3.79, 31.42], [-11.22, 3.06, 29.14], [-10.83, 0.68, 29.05], [-8.27, 1.34, 53.06], [-5.91, 1.43, 52.73], [-8.56, 0.86, 50.69], [-8.26, 4.23, 50.38], [-7.55, 2.34, 47.66], [-7.25, -0.04, 47.36], [-9.9, 5.14, 45.27], [-7.55, 5.22, 44.97], [-8.25, 1.51, 42.36], [-5.89, 1.6, 42.06], [-8.55, 1.03, 39.97], [-8.25, 4.39, 39.67], [-7.55, 2.34, 37.06], [-7.25, -0.04, 36.76], [-9.9, 5.14, 34.67], [-7.55, 5.22, 34.37], [-8.19, 1.43, 31.79], [-5.83, 1.61, 31.5], [-8.47, 0.93, 29.44], [-8.16, 4.33, 29.08], [-0.3, 0.19, 53.06], [-11.22, 0.28, 52.73], [-0.59, 5.47, 50.69], [-0.28, 3.08, 50.38], [-12.87, 1.19, 47.66], [-12.56, 4.56, 47.36], [-1.93, 3.99, 45.27], [-12.87, 4.07, 44.97], [-0.27, 0.36, 42.36], [-11.21, 0.45, 42.06], [-0.58, 5.63, 39.97], [-0.27, 3.24, 39.67], [-12.87, 1.19, 37.06], [-12.56, 4.56, 36.76], [-1.93, 3.99, 34.67], [-12.87, 4.07, 34.37], [-0.23, 0.29, 31.64], [-11.16, 0.26, 31.42], [-0.47, 5.59, 29.18], [-0.31, 3.14, 28.93]], "largest_force_eV_per_A": 0.017}, "run_times": ["structure search with the learned potential PET-MAD and D3 (244 atoms): 650 s on 16 vCPUs (AMD EPYC).", "r²SCAN+rVV10 potentials and edges of a bulk crystal in our DFT code, 2 runs (8 to 18 atoms): 6 to 10 s each on 16 vCPUs (AMD EPYC, Intel Xeon).", "HSE06 band edges of a bulk crystal in our DFT code, 2 runs (8 to 18 atoms): 6 to 8 s each on 16 vCPUs (AMD EPYC).", "r²SCAN+rVV10 relaxation of a slab in our DFT code, 5 runs (100 to 244 atoms): 114 to 1,053 s each on 16 vCPUs (AMD EPYC, Intel Xeon).", "r²SCAN+rVV10 single point of a slab in our DFT code, 5 runs (100 to 244 atoms): 49 to 384 s each on 16 vCPUs (AMD EPYC)."]}